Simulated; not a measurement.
{"material": "Pm-3m Ni₃Si(111) on P6₃/mmc MoTe₂(0001)", "family": "metals on semiconductors and insulators", "design": {"substrate": "MoTe2", "film": "Ni3Si", "fit": 1}, "method": "One abrupt interface between two stoichiometric slabs in vacuum, at 0 K, with the film strained to the substrate. Indices are on the axes of each space group's standard setting. Each crystal was relaxed beforehand in r²SCAN+rVV10 in VASP. The learned potential PET-MAD ranked its faces and endings, and with D3 chose the arrangement, and but for magnetic metals and some other magnets set the film's thinning and inner displacements and each slab's far face, which DFT holds as they are. r²SCAN+rVV10 in our DFT code (PAW, 480 eV, dipole correction) relaxed up to 6 Å on each side of the interface, and the same atoms of each slab alone, for up to three pairs of endings. The values are those of the pair with the highest work of separation less the cost of its two cuts, which is the potential's less what the bare slabs gain in DFT. Band edges are those of the unstrained bulk crystals in HSE06, plus any spin–orbit shift from r²SCAN in VASP, lined up by the atoms' potentials in each slab's middle, and followed to the interface along any field there.", "check_against_measurements": {"summary": "The barriers were compared with published measurements on 249 pairs, whatever face was measured and with a pair's two barriers related by its measured gap, and were 0.45 eV off for electrons and 0.53 for holes (root mean square), with the largest misses on wide gaps. Their differences between two substrates under one metal beat predicting none, though for electrons only narrowly without the gaps of over 5 eV, but those between two metals on one substrate didn't: they were 0.44 eV off against 0.38, though 70% of those measured at 0.2 eV or more had the right sign. The works were compared with those of 62 pairs, mostly from liquid drops on ceramics or glass and then raised by 28% (the median by which the solid metals' calculated surface energies exceed their liquids' measured surface tensions), and were 0.76 J/m² too high on average, most of all on nitrides, SiC and diamond, and their differences were worse than predicting none (1.04 against 0.54 J/m²). The dipole is unchecked. Where two metals' barriers were calculated to differ by 0.65 eV or more, the measured difference was typically a third of that, so a ranking of metals is the calculation's, and may not hold in real contacts. The 25 electron barriers that were calculated at 0.6 eV or less, with 1.5 eV or more for holes, were 0.5 eV too low on average. About a fifth of the library was added after this comparison: most of its magnets, ordered alloys and semimetals, every crystal of over 24 atoms, and those with Pr, Nd or a noble gas. Eleven electron barriers with those metals, seven of them Cr's, were then 0.77 eV off, or 0.43 without Cr on BN, which was 2.2 eV too low. Three more were stopped unfinished.", "properties": {"electron barrier": {"bar": "missed, with an error in a change of substrate of 0.63 eV, against a bar of 0.40 and 1.31 for predicting no change", "least_change_taken_as_resolved": "0.65 eV"}, "hole barrier": {"bar": "missed, with an error in a change of substrate of 0.80 eV, against a bar of 0.40 and 1.71 for predicting no change", "least_change_taken_as_resolved": "0.8 eV"}}, "failed": {"a barrier's change between two metals on one substrate": "an error of 0.44 eV, against a bar of 0.40 and 0.38 for predicting no change", "work of separation": "an error in a change of 1.04 J/m², against a bar of 0.45 and 0.54 for predicting no change"}}, "known_limit": "Against measurements of liquid metals on crystals with a gap, this method's works of separation did worse than predicting no change. They are those of ideal, clean faces, and can be many times the measured ones, above all on diamond, SiC and nitrides.", "warnings": ["Nothing tests how far the two crystals would react in time, or whether this interface could be grown. Other faces, endings or oxygen contents can give very different values."], "substrate": {"formula": "MoTe2", "space_group": "P6_3/mmc", "lattice_lengths_A": [3.546, 3.546, 14.239], "face": "(0001)", "cells_in_the_ending": 1, "outer_planes_before_relaxing": "Te, Mo at 1.8 Å", "on_the_relaxed_bare_face": "each element's outermost atom lies at a depth of 0.0 Å for Te and 1.8 Å for Mo", "hse06_gap_eV": 1.21, "r2scan_rvv10_gap_without_spin_orbit_coupling_eV": 0.9, "spin_orbit_coupling_included": true, "bare_ionisation_energy_eV": 5.14, "bare_electron_affinity_eV": 3.93}, "film": {"formula": "Ni3Si", "space_group": "Pm-3m", "lattice_lengths_A": [3.458, 3.458, 3.458], "face": "(111)", "cells_in_the_ending": 1, "outer_planes_before_relaxing": "Ni₃Si, Ni₃Si at 2.0 Å", "on_the_relaxed_bare_face": "each element's outermost atom lies at a depth of 0.0 Å for Si and 0.1 Å for Ni", "note": "The lattice lengths are the unstrained crystal's, and the bare levels the strained film's.", "bare_work_function_eV": 5.3}, "fit": "4 cells of Ni₃Si(111) on 7 of MoTe₂(0001), with [01-1] along [5-4-10], in 76.2 Å² and 180 atoms; the film is strained by −4.1% and −4.1% in the plane and +2.7% along its normal", "values": {"electron_barrier_eV": 0.33, "hole_barrier_eV": 0.88, "work_of_separation_J_per_m2": 1.02, "shortest_distance_across_A": 2.53, "interface_dipole_eV": 1.04}, "standard_errors": {}, "definitions": {"electron_barrier_eV": "The substrate's conduction edge less the Fermi level.", "hole_barrier_eV": "The Fermi level less the substrate's valence edge.", "work_of_separation_J_per_m2": "The energy to part the interface into two relaxed slabs, with the film still strained.", "shortest_distance_across_A": "The shortest distance between an atom of the substrate and one of the film.", "interface_dipole_eV": "How far joining raises the film's levels against the substrate's, from where a common vacuum level puts them."}, "search": ["the learned potential PET-MAD, with D3's dispersion, relaxed 32 placings, and has a work of separation of 1.19 J/m² for this one", "MoTe₂ ends, before relaxing and in one cell of its face, in Te, Mo at 1.8 Å", "Ni₃Si ends, before relaxing and in one cell of its face, in Ni₃Si, Ni₃Si at 2.0 Å"], "other_endings": [], "bonding": "shortest distance across 2.53 Å (Ni–Te, the film's atom first); contacts within 1.17 times their covalent radii and 0.7 Å of both atoms' shortest: Ni–Te 15.7 per nm² at 2.53–3.04 Å, Si–Te 1.3 per nm² at 2.85 Å", "structure": {"cell_A": [[-1.773, 9.212, 0.0], [-7.092, -6.142, 0.0], [0.0, 0.0, 51.2]], "symbols": "Te Mo Te Te Mo Te Te Mo Te Te Mo Te Te Mo Te Te Mo Te Te Mo Te Te Mo Te Te Mo Te Te Mo Te Te Mo Te Te Mo Te Te Mo Te Te Mo Te Te Mo Te Te Mo Te Te Mo Te Te Mo Te Te Mo Te Te Mo Te Te Mo Te Te Mo Te Te Mo Te Te Mo Te Te Mo Te Te Mo Te Te Mo Te Te Mo Te Ni Ni Ni Si Ni Ni Ni Si Ni Ni Ni Si Ni Ni Ni Si Ni Ni Ni Si Ni Ni Ni Si Ni Ni Ni Si Ni Ni Ni Si Ni Ni Ni Si Ni Ni Ni Si Ni Ni Ni Si Ni Ni Ni Si Ni Ni Ni Si Ni Ni Ni Si Ni Ni Ni Si Ni Ni Ni Si Ni Ni Ni Si Ni Ni Ni Si Ni Ni Ni Si Ni Ni Ni Si Ni Ni Ni Si Ni Ni Ni Si Ni Ni Ni Si Ni Ni Ni Si", "substrate_atoms": 84, "positions_from_the_learned_potential_A": [[-3.55, -2.05, 6.81], [-5.33, -1.02, 8.59], [-3.55, -2.05, 10.39], [-5.32, -1.02, 13.87], [-3.55, -2.05, 15.66], [-5.32, -1.02, 17.46], [-3.55, -2.05, 20.99], [-5.32, -1.02, 22.78], [-3.55, -2.05, 24.58], [-5.29, -1.07, 28.08], [-3.49, -2.07, 29.89], [-5.25, -1.04, 31.67], [-5.32, 1.02, 6.81], [-7.1, 2.05, 8.59], [-5.32, 1.02, 10.39], [-7.09, 2.05, 13.87], [-5.32, 1.02, 15.66], [-7.09, 2.05, 17.46], [-5.32, 1.02, 20.99], [-7.09, 2.05, 22.78], [-5.32, 1.02, 24.58], [-7.08, 2.04, 28.06], [-5.32, 0.99, 29.82], [-7.04, 1.97, 31.67], [-1.78, 1.02, 6.81], [-3.55, 2.05, 8.59], [-1.78, 1.02, 10.39], [-3.55, 2.05, 13.87], [-1.77, 1.02, 15.66], [-3.55, 2.05, 17.46], [-1.77, 1.02, 20.99], [-3.55, 2.05, 22.78], [-1.77, 1.02, 24.58], [-3.53, 2.04, 28.04], [-1.72, 1.02, 29.82], [-3.53, 2.04, 31.5], [-3.55, 4.09, 6.81], [-5.33, 5.12, 8.59], [-3.55, 4.09, 10.39], [-5.32, 5.12, 13.87], [-3.55, 4.09, 15.66], [-5.32, 5.12, 17.46], [-3.55, 4.09, 20.99], [-5.32, 5.12, 22.78], [-3.55, 4.09, 24.58], [-5.34, 5.11, 28.08], [-3.55, 4.12, 29.82], [-5.33, 5.07, 31.7], [-7.1, 4.09, 6.81], [-7.1, -4.09, 8.59], [-7.1, 4.09, 10.39], [-7.09, -4.09, 13.87], [-7.09, 4.09, 15.66], [-7.09, -4.09, 17.46], [-7.09, 4.09, 20.99], [-7.09, -4.09, 22.78], [-7.09, 4.09, 24.58], [-7.05, -4.07, 28.08], [-7.1, 4.06, 29.9], [-7.1, -4.05, 31.68], [-7.1, -2.05, 6.81], [-1.78, 5.12, 8.59], [-7.1, -2.05, 10.39], [-1.77, 5.12, 13.87], [-7.09, -2.05, 15.66], [-1.77, 5.12, 17.46], [-7.09, -2.05, 20.99], [-1.77, 5.12, 22.78], [-7.09, -2.05, 24.58], [-1.75, 5.12, 28.06], [-7.09, -2.02, 29.89], [-1.83, 5.12, 31.67], [-1.78, 7.17, 6.81], [-1.78, -1.02, 8.59], [-1.78, 7.16, 10.39], [-1.77, -1.02, 13.87], [-1.77, 7.17, 15.66], [-1.77, -1.02, 17.46], [-1.77, 7.17, 20.99], [-1.77, -1.02, 22.78], [-1.77, 7.17, 24.58], [-1.75, -1.04, 28.06], [-1.75, 7.16, 29.85], [-1.71, -0.98, 31.66], [-2.23, 2.35, 44.38], [-7.12, -4.56, 44.38], [-7.56, -2.27, 44.38], [-5.34, -3.03, 44.39], [-4.01, -2.78, 42.34], [-6.23, -2.01, 42.34], [-5.79, -4.31, 42.34], [-0.91, 2.6, 42.39], [-6.67, -3.29, 40.32], [-6.23, 5.15, 40.32], [-1.35, 1.32, 40.32], [-8.0, 3.62, 40.32], [-2.24, 2.35, 38.28], [-7.12, -4.56, 38.26], [-7.55, -2.26, 38.28], [-5.34, -3.03, 38.31], [-4.02, -2.76, 36.23], [-6.23, -2.02, 36.23], [-5.77, -4.31, 36.23], [-0.9, 2.6, 36.18], [-6.67, -3.31, 34.11], [-6.21, 5.17, 34.11], [-1.35, 1.32, 34.19], [-7.99, 3.61, 34.37], [-6.66, 3.88, 44.38], [-4.46, 3.12, 44.38], [-4.9, 5.41, 44.38], [-2.68, 4.65, 44.39], [-1.36, 4.9, 42.34], [-3.57, 5.67, 42.34], [-3.13, 3.37, 42.34], [-5.34, 4.13, 42.39], [-4.01, 4.39, 40.32], [-1.79, 3.62, 40.32], [-5.78, 2.85, 40.32], [-3.57, 2.09, 40.32], [-6.67, 3.88, 38.28], [-4.46, 3.11, 38.28], [-4.9, 5.41, 38.26], [-2.68, 4.65, 38.32], [-1.36, 4.91, 36.28], [-3.56, 5.67, 36.25], [-3.13, 3.38, 36.26], [-5.34, 4.14, 36.18], [-4.01, 4.4, 34.18], [-1.8, 3.62, 34.21], [-5.78, 2.86, 34.2], [-3.57, 2.09, 34.32], [-3.12, 6.95, 44.38], [-8.01, 0.05, 44.38], [-8.45, 2.34, 44.38], [-6.23, 1.58, 44.39], [-4.9, 1.83, 42.34], [-7.11, 2.6, 42.34], [-6.67, 0.29, 42.34], [-1.8, 7.2, 42.39], [-7.56, 1.32, 40.32], [-5.34, 0.55, 40.32], [-2.24, 5.92, 40.32], [-7.11, -0.98, 40.32], [-3.12, 6.94, 38.29], [-8.0, 0.05, 38.28], [-8.45, 2.34, 38.28], [-6.23, 1.57, 38.32], [-4.9, 1.83, 36.26], [-7.11, 2.59, 36.28], [-6.68, 0.31, 36.26], [-1.79, 7.21, 36.11], [-7.54, 1.34, 34.12], [-5.34, 0.55, 34.2], [-2.22, 5.91, 34.12], [-7.12, -0.98, 34.37], [-5.78, -0.72, 44.38], [-3.57, -1.49, 44.38], [-4.01, 0.8, 44.38], [-1.8, 0.04, 44.39], [-0.47, 0.29, 42.34], [-2.68, 1.06, 42.34], [-2.24, -1.24, 42.34], [-4.46, -0.47, 42.39], [-3.13, -0.22, 40.32], [-2.68, 8.22, 40.32], [-4.9, -1.75, 40.32], [-4.45, 6.69, 40.32], [-5.78, -0.73, 38.27], [-3.57, -1.5, 38.28], [-4.01, 0.8, 38.28], [-1.79, 0.04, 38.32], [-0.47, 0.28, 36.25], [-2.67, 1.07, 36.27], [-2.22, -1.23, 36.28], [-4.45, -0.47, 36.19], [-3.13, -0.2, 34.23], [-2.71, 8.23, 34.11], [-4.91, -1.74, 34.1], [-4.45, 6.71, 34.37]], "relaxed_positions_A": [[-3.55, -2.05, 6.81], [-5.33, -1.02, 8.59], [-3.55, -2.05, 10.39], [-5.32, -1.02, 13.87], [-3.55, -2.05, 15.66], [-5.32, -1.02, 17.46], [-3.55, -2.05, 20.99], [-5.32, -1.02, 22.78], [-3.55, -2.05, 24.58], [-5.29, -1.06, 28.06], [-3.51, -2.07, 29.89], [-5.23, -1.02, 31.67], [-5.32, 1.02, 6.81], [-7.1, 2.05, 8.59], [-5.32, 1.02, 10.39], [-7.09, 2.05, 13.87], [-5.32, 1.02, 15.66], [-7.09, 2.05, 17.46], [-5.32, 1.02, 20.99], [-7.09, 2.05, 22.78], [-5.32, 1.02, 24.58], [-7.09, 2.06, 28.04], [-5.33, 0.99, 29.8], [-7.06, 1.98, 31.65], [-1.78, 1.02, 6.81], [-3.55, 2.05, 8.59], [-1.78, 1.02, 10.39], [-3.55, 2.05, 13.87], [-1.77, 1.02, 15.66], [-3.55, 2.05, 17.46], [-1.77, 1.02, 20.99], [-3.55, 2.05, 22.78], [-1.77, 1.02, 24.58], [-3.54, 2.05, 28.02], [-1.73, 1.03, 29.8], [-3.54, 2.04, 31.46], [-3.55, 4.09, 6.81], [-5.33, 5.12, 8.59], [-3.55, 4.09, 10.39], [-5.32, 5.12, 13.87], [-3.55, 4.09, 15.66], [-5.32, 5.12, 17.46], [-3.55, 4.09, 20.99], [-5.32, 5.12, 22.78], [-3.55, 4.09, 24.58], [-5.36, 5.12, 28.06], [-3.56, 4.12, 29.8], [-5.34, 5.04, 31.69], [-7.1, 4.09, 6.81], [-7.1, -4.09, 8.59], [-7.1, 4.09, 10.39], [-7.09, -4.09, 13.87], [-7.09, 4.09, 15.66], [-7.09, -4.09, 17.46], [-7.09, 4.09, 20.99], [-7.09, -4.09, 22.78], [-7.09, 4.09, 24.58], [-7.06, -4.05, 28.06], [-7.11, 4.08, 29.88], [-7.13, -4.02, 31.68], [-7.1, -2.05, 6.81], [-1.78, 5.12, 8.59], [-7.1, -2.05, 10.39], [-1.77, 5.12, 13.87], [-7.09, -2.05, 15.66], [-1.77, 5.12, 17.46], [-7.09, -2.05, 20.99], [-1.77, 5.12, 22.78], [-7.09, -2.05, 24.58], [-1.76, 5.12, 28.04], [-7.08, -2.01, 29.88], [-1.84, 5.14, 31.65], [-1.78, 7.17, 6.81], [-1.78, -1.02, 8.59], [-1.78, 7.16, 10.39], [-1.77, -1.02, 13.87], [-1.77, 7.17, 15.66], [-1.77, -1.02, 17.46], [-1.77, 7.17, 20.99], [-1.77, -1.02, 22.78], [-1.77, 7.17, 24.58], [-1.77, -1.04, 28.05], [-1.76, 7.16, 29.83], [-1.71, -0.97, 31.64], [-2.23, 2.34, 44.42], [-7.12, -4.57, 44.42], [-7.56, -2.27, 44.42], [-5.35, -3.04, 44.44], [-4.02, -2.79, 42.39], [-6.23, -2.02, 42.39], [-5.79, -4.32, 42.38], [-0.91, 2.59, 42.43], [-6.67, -3.29, 40.36], [-6.23, 5.15, 40.36], [-1.35, 1.31, 40.36], [-8.0, 3.61, 40.36], [-2.24, 2.34, 38.3], [-7.11, -4.57, 38.29], [-7.55, -2.27, 38.3], [-5.34, -3.03, 38.36], [-4.02, -2.77, 36.23], [-6.22, -2.02, 36.23], [-5.77, -4.3, 36.23], [-0.91, 2.6, 36.24], [-6.66, -3.34, 34.1], [-6.19, 5.2, 34.1], [-1.35, 1.31, 34.21], [-7.99, 3.59, 34.4], [-6.67, 3.88, 44.42], [-4.46, 3.11, 44.42], [-4.9, 5.4, 44.42], [-2.69, 4.64, 44.44], [-1.36, 4.89, 42.39], [-3.57, 5.66, 42.39], [-3.13, 3.36, 42.38], [-5.34, 4.13, 42.43], [-4.01, 4.38, 40.36], [-1.8, 3.61, 40.36], [-5.78, 2.85, 40.36], [-3.57, 2.08, 40.36], [-6.67, 3.88, 38.3], [-4.46, 3.11, 38.3], [-4.91, 5.41, 38.29], [-2.68, 4.64, 38.36], [-1.37, 4.91, 36.3], [-3.56, 5.66, 36.27], [-3.13, 3.38, 36.26], [-5.34, 4.13, 36.25], [-4.0, 4.4, 34.19], [-1.78, 3.62, 34.2], [-5.77, 2.87, 34.2], [-3.56, 2.09, 34.31], [-3.12, 6.95, 44.42], [-8.01, 0.04, 44.42], [-8.45, 2.33, 44.42], [-6.23, 1.57, 44.44], [-4.9, 1.82, 42.39], [-7.12, 2.59, 42.39], [-6.68, 0.29, 42.38], [-1.8, 7.2, 42.43], [-7.56, 1.31, 40.36], [-5.34, 0.54, 40.36], [-2.24, 5.92, 40.36], [-7.12, -0.99, 40.36], [-3.12, 6.94, 38.3], [-8.0, 0.04, 38.31], [-8.45, 2.34, 38.3], [-6.23, 1.57, 38.36], [-4.9, 1.82, 36.27], [-7.11, 2.58, 36.3], [-6.67, 0.3, 36.28], [-1.79, 7.2, 36.1], [-7.54, 1.35, 34.09], [-5.34, 0.56, 34.22], [-2.21, 5.9, 34.09], [-7.14, -0.97, 34.4], [-5.78, -0.73, 44.42], [-3.58, -1.5, 44.42], [-4.02, 0.8, 44.42], [-1.8, 0.04, 44.44], [-0.47, 0.29, 42.39], [-2.68, 1.05, 42.39], [-2.24, -1.25, 42.38], [-4.46, -0.48, 42.43], [-3.13, -0.22, 40.36], [-2.68, 8.22, 40.36], [-4.9, -1.76, 40.36], [-4.46, 6.69, 40.36], [-5.78, -0.74, 38.29], [-3.57, -1.51, 38.3], [-4.01, 0.8, 38.3], [-1.8, 0.04, 38.36], [-0.47, 0.29, 36.27], [-2.67, 1.06, 36.27], [-2.22, -1.23, 36.3], [-4.45, -0.47, 36.25], [-3.14, -0.22, 34.22], [-2.71, 8.23, 34.08], [-4.95, -1.73, 34.08], [-4.43, 6.72, 34.4]], "largest_force_eV_per_A": 0.016}, "run_times": ["structure search with the learned potential PET-MAD and D3 (180 atoms): 309 s on 16 vCPUs (AMD EPYC).", "r²SCAN+rVV10 potentials and edges of a bulk crystal in our DFT code (6 atoms): 4 s on 16 vCPUs (AMD EPYC).", "HSE06 band edges of a bulk crystal in our DFT code (6 atoms): 31 s on 16 vCPUs (Intel Xeon).", "r²SCAN+rVV10 relaxation of a slab in our DFT code, 3 runs (84 to 180 atoms): 55 to 832 s each on 16 vCPUs (AMD EPYC, Intel Xeon).", "r²SCAN+rVV10 single point of a slab in our DFT code (180 atoms): 461 s on 60 vCPUs (Intel Xeon).", "r²SCAN+rVV10 single point of a slab in our DFT code, 2 runs (84 to 96 atoms): 61 to 103 s each on 16 vCPUs (AMD EPYC)."]}